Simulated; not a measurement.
{"series": "Adsorption of EtOH on the hydroxylated (100) faces of Si and Ge", "what_changes": "the share of Ge", "about": "These values are gathered from the members' own records, and the series may have further members that aren't given here. A pair of members is compared in the methods that have both. The methods disagree on it if two put it in opposite orders, each by more than any stated margin, and it's otherwise too close to tell if one is within that margin. Signs are counted likewise. A percentage is null where the mean size is within the margin. Agreement between methods doesn't show that they're right.", "quantities": [{"quantity": "adsorption energy, in eV", "methods_and_checks": ["Plane-wave PAW DFT, with one adsorbate in a periodic slab's cell. A learned potential proposed the poses, r²SCAN+rVV10 relaxed the best, and the other functionals took its lowest structure, which they relaxed again on metals and left as it was elsewhere, so another form may be lower in them. Each value is for the lowest structure found in which the adsorbate stays whole, counted from the clean slab and the free adsorbate, and is negative for binding. A member that reacted in every start, or in effect in its lowest structure, is missing. Reactions weren't searched for and no barrier was calculated, so a member with no remark on a lower product may be only metastable too. Members can also differ in their cell, as each one's coverage shows, and unlike surfaces in their slab's thickness and in how fully they're ended."], "members": [{"member": "Si(100)-(2×1), with one OH and one H on each dimer, and every OH on the same side of the row", "note": "0.8 per nm²; hydrogen-bonded; counted from a metastable form of the clean slab; its class is unchecked against measurements", "r²SCAN+rVV10": -0.81, "rev-vdW-DF2": -0.79, "RPBE-D3": -0.7, "HSE06-D3": -0.8, "ωB97M-V": -0.77}, {"member": "Si₀.₅Ge₀.₅(100), with OH on each dimer's Si and H on its Ge, on alternate sides of the row", "note": "0.8 per nm²; hydrogen-bonded; its class is unchecked against measurements", "r²SCAN+rVV10": -0.75, "rev-vdW-DF2": -0.71, "RPBE-D3": -0.65, "HSE06-D3": -0.73, "ωB97M-V": -0.73}, {"member": "Ge(100)-(2×1), with one OH and one H on each dimer, and every OH on the same side of the row", "note": "0.8 per nm²; hydrogen-bonded; its class is unchecked against measurements", "r²SCAN+rVV10": -0.82, "rev-vdW-DF2": -0.78, "RPBE-D3": -0.7, "HSE06-D3": -0.8, "ωB97M-V": -0.78}], "agreement": {"margin": 0.05, "all methods": {"on_each_member's_sign": {"agree": 3, "disagree": 0}, "on_each_pair's_order": {"agree": 0, "disagree": 0, "too_close_to_tell": 3}}, "rev-vdW-DF2 against r²SCAN+rVV10": {"on_each_member's_sign": {"agree": 3, "disagree": 0}, "on_each_pair's_order": {"agree": 2, "disagree": 0, "too_close_to_tell": 1}, "mean_difference": 0.0333, "mean_absolute_difference_as_percent_of_the_mean_size": 4.2, "mean_absolute_difference_in_changes_between_members_as_percent_of_their_mean_size": null}, "RPBE-D3 against r²SCAN+rVV10": {"on_each_member's_sign": {"agree": 3, "disagree": 0}, "on_each_pair's_order": {"agree": 0, "disagree": 0, "too_close_to_tell": 3}, "mean_difference": 0.11, "mean_absolute_difference_as_percent_of_the_mean_size": 13.9, "mean_absolute_difference_in_changes_between_members_as_percent_of_their_mean_size": null}, "HSE06-D3 against r²SCAN+rVV10": {"on_each_member's_sign": {"agree": 3, "disagree": 0}, "on_each_pair's_order": {"agree": 2, "disagree": 0, "too_close_to_tell": 1}, "mean_difference": 0.0167, "mean_absolute_difference_as_percent_of_the_mean_size": 2.1, "mean_absolute_difference_in_changes_between_members_as_percent_of_their_mean_size": null}, "ωB97M-V against r²SCAN+rVV10": {"on_each_member's_sign": {"agree": 3, "disagree": 0}, "on_each_pair's_order": {"agree": 0, "disagree": 0, "too_close_to_tell": 3}, "mean_difference": 0.0333, "mean_absolute_difference_as_percent_of_the_mean_size": 4.2, "mean_absolute_difference_in_changes_between_members_as_percent_of_their_mean_size": null}}}]}